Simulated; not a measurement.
{"formula": "NbWAl6", "space_group": "P4/mmm", "property": "Bader charges", "method": {"name": "r²SCAN, with Bader's analysis of an all-electron density by linearised augmented plane waves (LAPW), on the structure that was relaxed by PAW", "program": "The DFT code, after a first analysis in the DFT code", "known_error": "LAPW is used since a transition metal here has several Al neighbours, and the boundary between them is sensitive to the density near Al. We give no figure for LAPW's own error, and these values are for one functional, one volume and one k-mesh, and for its default basis."}, "notes": ["Sites are numbered by element in the order of the structure's list, and are given only where an element's atoms differ by 0.05 e or more.", "A Bader charge is not an oxidation state: in a salt it's usually smaller, and in an alloy it also counts how the atoms share the space.", "Our own script averages the atoms' charges, and gives any maximum of the density on a bond between two like atoms of a non-metal or metalloid to those atoms.", "Electrons between the atoms, as in an electride, count as an atom's unless the density has a maximum there.", "The values leave out spin–orbit coupling."], "values": {"mean_charges_e": {"Nb": -0.65, "W": -4.02, "Al": 0.78}, "charges_of_unlike_sites_e": {"Al1": 1.36, "Al2": 0.35, "Al3": 0.74}, "mean_basin_volumes_Å3": {"Nb": 20.9, "W": 34.7, "Al": 11.2}}, "structure": {"cell": {"a": 3.819, "c": 8.397}, "sites": [["Nb", "1a", 0, 0, 0], ["W", "1d", 0.5, 0.5, 0.5], ["Al", "1b", 0, 0, 0.5], ["Al", "1c", 0.5, 0.5, 0], ["Al", "4i", 0, 0.5, 0.2543]], "relaxed_in": "r²SCAN", "starting_structure": "a guess, made by putting other elements into another crystal's structure, and relaxing or resizing it with learned potentials"}, "ground_state": {"method": "r²SCAN", "program": "dft", "energy_above_hull_meV_per_atom": 33, "magnetic_order": "none"}, "notes_on_the_results": {"notes": ["No other run in this record confirms LAPW's figures."]}, "run_times": {"this_property": ["r²SCAN single point with Bader charges (8 atoms, 648 k-points): 34 s on 4 vCPUs (AMD EPYC).", "r²SCAN all-electron LAPW single point with Bader charges (8 atoms, 648 k-points): 1.8 min on 16 vCPUs (Intel Xeon).", "Together these used 31 vCPU-minutes."]}}